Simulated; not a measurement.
{"material": "F-43m AlSb(110) on Pnma CaSnO₃(100)", "family": "junctions of semiconductors and insulators", "design": {"substrate": "CaSnO3", "film": "AlSb", "fit": 1}, "method": "One abrupt interface between two stoichiometric slabs in vacuum, at 0 K, with the film strained to the substrate. Indices are on the axes of each space group's standard setting. Each crystal was relaxed beforehand in r²SCAN+rVV10 in VASP. The learned potential PET-MAD ranked its faces and endings, and with D3 chose the arrangement, and but for magnetic metals and some other magnets set the film's thinning and inner displacements and each slab's far face, which DFT holds as they are. r²SCAN+rVV10 in our DFT code (PAW, 480 eV, dipole correction) relaxed up to 6 Å on each side of the interface, and the same atoms of each slab alone, for up to three pairs of endings. The values are those of the pair with the highest work of separation less the cost of its two cuts, which is the potential's less what the bare slabs gain in DFT. Band edges are those of the unstrained bulk crystals in HSE06, plus any spin–orbit shift from r²SCAN in VASP, lined up by the atoms' potentials in each slab's middle, and followed to the interface along any field there.", "check_against_measurements": {"summary": "The valence offsets were compared with published measurements on 103 pairs, whatever face was measured, and the conduction offsets on 40, many of them derived from measured gaps. They were 0.91 and 0.93 eV off (root mean square). Half of the valence offsets were within 0.38 eV, but 19 missed by over 1 eV, and the worst by 3.9 eV. Sorted afterwards, those with a face that is said to be made neutral by a partly filled plane, or with a warning of a field, did no better than predicting no change, and those with a gap of over 6 eV were about 1.2 eV off. The work and the dipole are unchecked. About a fifth of the library was added after this comparison: most of its magnets, ordered alloys and semimetals, every crystal of over 24 atoms, and those with Pr, Nd or a noble gas.", "properties": {"valence offset": {"bar": "missed, with a mean error in a change of 0.92 eV, against a bar of 0.35 and 1.76 for predicting no change", "least_change_taken_as_resolved": "0.95 eV"}, "conduction offset": {"bar": "missed, with a mean error in a change of 0.70 eV, against a bar of 0.35 and 1.42 for predicting no change", "least_change_taken_as_resolved": "0.95 eV"}}}, "known_limit": "Our DFT code often warns that a k-mesh, which is shifted off Γ, lacks the crystal's symmetry. For 107 bulk crystals with that warning, the HSE06 gaps were within 0.1 eV of VASP's. Its effect on the slabs is untested.", "warnings": ["Nothing tests how far the two crystals would react in time, or whether this interface could be grown. Other faces, endings or oxygen contents can give very different values."], "caution": "Some of these results are doubtful; see the notes after them.", "substrate": {"formula": "CaSnO3", "space_group": "Pnma", "lattice_lengths_A": [5.683, 7.885, 5.51], "face": "(100)", "cells_in_the_ending": 1, "outer_planes_before_relaxing": "O₂, CaO at 0.9 Å, Sn₂O at 1.2 Å, Ca at 1.4 Å", "on_the_relaxed_bare_face": "each element's outermost atom lies at a depth of 0.0 Å for O, 0.6 Å for Ca and 1.0 Å for Sn", "hse06_gap_eV": 4.21, "r2scan_rvv10_gap_without_spin_orbit_coupling_eV": 3.25, "spin_orbit_coupling_included": true, "bare_ionisation_energy_eV": 8.12, "bare_electron_affinity_eV": 3.91}, "film": {"formula": "AlSb", "space_group": "F-43m", "lattice_lengths_A": [6.165, 6.165, 6.165], "face": "(110)", "cells_in_the_ending": 1, "outer_planes_before_relaxing": "AlSb, AlSb at 2.2 Å", "on_the_relaxed_bare_face": "each element's outermost atom lies at a depth of 0.0 Å for Sb and 0.8 Å for Al", "note": "The lattice lengths are the unstrained crystal's, and the bare levels the strained film's.", "hse06_gap_eV": 1.55, "r2scan_rvv10_gap_without_spin_orbit_coupling_eV": 1.45, "spin_orbit_coupling_included": true, "bare_ionisation_energy_eV": 5.24, "bare_electron_affinity_eV": 3.68}, "fit": "3 cells of AlSb(110) on 2 of CaSnO₃(100), with [1-1-2] along [010], in 86.9 Å² and 206 atoms; the film is strained by +4.4% and +3.2% in the plane and −2.1% along its normal", "values": {"valence_offset_eV": 2.49, "conduction_offset_eV": -0.17, "work_of_separation_J_per_m2": 1.56, "shortest_distance_across_A": 1.72, "interface_dipole_eV": -0.39, "alignment": "straddling (type I), with the lower conduction edge in AlSb and the higher valence edge in AlSb"}, "standard_errors": {}, "definitions": {"valence_offset_eV": "The film's valence edge less the substrate's.", "conduction_offset_eV": "The film's conduction edge less the substrate's.", "work_of_separation_J_per_m2": "The energy to part the interface into two relaxed slabs, with the film still strained.", "shortest_distance_across_A": "The shortest distance between an atom of the substrate and one of the film.", "interface_dipole_eV": "How far joining raises the film's levels against the substrate's, from where a common vacuum level puts them."}, "search": ["the learned potential PET-MAD, with D3's dispersion, relaxed 32 placings, and has a work of separation of 1.63 J/m² for this one", "CaSnO₃ ends, before relaxing and in one cell of its face, in O₂, CaO at 0.9 Å, Sn₂O at 1.2 Å, Ca at 1.4 Å", "AlSb ends, before relaxing and in one cell of its face, in AlSb, AlSb at 2.2 Å"], "other_endings": [], "bonding": "shortest distance across 1.72 Å (Al–O, the film's atom first); contacts within 1.17 times their covalent radii and 0.7 Å of both atoms' shortest: Al–O 3.5 per nm² at 1.72–1.77 Å, Sb–O 2.3 per nm² at 2.03–2.06 Å, Sb–Ca 1.2 per nm² at 3.54 Å", "structure": {"cell_A": [[0.0, 7.885, 0.0], [-11.02, 0.0, 0.0], [0.0, 0.0, 56.0]], "symbols": "O O Ca O Sn Sn O Ca O O O O Ca O Sn Sn O Ca O O O O Ca O Sn Sn O Ca O O O O Ca O Sn Sn O Ca O O O O Ca O Sn Sn O Ca O O O O Ca O Sn Sn O Ca O O O O Ca O Sn Sn O Ca O O O O Ca O Sn Sn O Ca O O O O Ca O Sn Sn O Ca O O O O Ca O Sn Sn O Ca O O O O Ca O Sn Sn O Ca O O O O Ca O Sn Sn O Ca O O O O Ca O Sn Sn O Ca O O O O Ca O Sn Sn O Ca O O Al Sb Al Sb Al Sb Al Sb Al Sb Al Sb Al Sb Al Sb Al Sb Al Sb Al Sb Al Sb Al Sb Al Sb Al Sb Al Sb Al Sb Al Sb Al Sb Al Sb Al Sb Al Sb Al Sb Al Sb Al Sb Al Sb Al Sb Al Sb Al Sb Al Sb Al Sb Al Sb Al Sb", "substrate_atoms": 140, "positions_from_the_learned_potential_A": [[-1.69, 3.8, 6.96], [-1.69, 0.14, 6.96], [-2.52, 5.92, 7.6], [-4.84, 1.97, 7.62], [-5.55, 0.09, 8.01], [-5.55, 3.85, 8.01], [-0.26, 5.91, 8.05], [-2.64, 1.97, 7.98], [-3.78, 4.33, 8.95], [-3.78, 7.5, 8.95], [-0.98, 3.56, 9.76], [-0.98, 0.38, 9.76], [-5.41, 5.91, 10.45], [-3.31, 1.97, 10.47], [-2.75, 0.02, 10.72], [-2.75, 3.92, 10.72], [-2.2, 5.91, 10.89], [-0.04, 1.97, 11.12], [-4.4, 4.37, 11.89], [-4.39, 7.46, 11.89], [-1.67, 3.52, 12.45], [-1.67, 0.43, 12.45], [-2.83, 5.91, 13.28], [-4.94, 1.97, 13.37], [-5.51, 0.0, 13.59], [-5.51, 3.94, 13.59], [-0.57, 5.91, 13.8], [-2.68, 1.97, 13.89], [-3.84, 4.37, 14.73], [-3.84, 7.46, 14.73], [-1.09, 3.52, 15.29], [-1.09, 0.43, 15.29], [-5.43, 5.91, 16.12], [-3.32, 1.97, 16.21], [-2.76, 0.0, 16.43], [-2.76, 3.94, 16.43], [-2.19, 5.91, 16.65], [-0.08, 1.97, 16.73], [-4.42, 4.37, 17.57], [-4.42, 7.46, 17.57], [-1.67, 3.52, 18.13], [-1.67, 0.43, 18.13], [-2.83, 5.91, 18.96], [-4.94, 1.97, 19.05], [-5.51, 0.0, 19.27], [-5.51, 3.94, 19.27], [-0.57, 5.91, 19.49], [-2.68, 1.97, 19.58], [-3.84, 4.37, 20.41], [-3.84, 7.46, 20.41], [-1.1, 3.52, 20.93], [-1.07, 0.4, 21.0], [-5.41, 5.88, 21.79], [-3.33, 1.94, 21.9], [-2.78, 7.85, 22.08], [-2.78, 3.94, 22.05], [-2.17, 5.9, 22.31], [-0.11, 2.01, 22.33], [-4.38, 4.38, 23.3], [-4.43, 7.34, 23.34], [-1.62, 3.45, 23.61], [-1.67, 0.34, 23.8], [-2.84, 5.88, 24.57], [-4.81, 1.95, 24.57], [-5.45, 0.09, 25.03], [-5.41, 3.89, 25.09], [-0.63, 5.98, 25.17], [-2.65, 1.88, 25.09], [-1.85, 3.71, 26.13], [-3.53, 7.6, 25.99], [-7.2, 3.8, 6.96], [-7.2, 0.14, 6.96], [-8.04, 5.92, 7.6], [-10.35, 1.97, 7.62], [-0.04, 0.09, 8.01], [-0.04, 3.85, 8.01], [-5.77, 5.91, 8.05], [-8.15, 1.97, 7.98], [-9.29, 4.33, 8.95], [-9.29, 7.5, 8.95], [-6.49, 3.56, 9.76], [-6.49, 0.38, 9.76], [-10.92, 5.91, 10.45], [-8.82, 1.97, 10.47], [-8.26, 0.02, 10.72], [-8.26, 3.92, 10.72], [-7.71, 5.91, 10.89], [-5.55, 1.97, 11.12], [-9.91, 4.37, 11.89], [-9.9, 7.46, 11.89], [-7.18, 3.52, 12.45], [-7.18, 0.43, 12.45], [-8.34, 5.91, 13.28], [-10.45, 1.97, 13.37], [0.0, 0.0, 13.59], [0.0, 3.94, 13.59], [-6.08, 5.91, 13.8], [-8.19, 1.97, 13.89], [-9.35, 4.37, 14.73], [-9.35, 7.46, 14.73], [-6.6, 3.52, 15.29], [-6.6, 0.43, 15.29], [-10.94, 5.91, 16.12], [-8.83, 1.97, 16.21], [-8.27, 0.0, 16.43], [-8.27, 3.94, 16.43], [-7.7, 5.91, 16.65], [-5.59, 1.97, 16.73], [-9.93, 4.37, 17.57], [-9.93, 7.46, 17.57], [-7.18, 3.52, 18.13], [-7.18, 0.43, 18.13], [-8.34, 5.91, 18.96], [-10.45, 1.97, 19.05], [0.0, 0.0, 19.27], [0.0, 3.94, 19.27], [-6.08, 5.91, 19.49], [-8.19, 1.97, 19.58], [-9.35, 4.37, 20.41], [-9.35, 7.46, 20.41], [-6.59, 3.55, 21.02], [-6.58, 0.44, 21.0], [-10.95, 5.91, 21.76], [-8.79, 1.99, 22.12], [-8.22, 7.87, 22.11], [-8.25, 4.0, 22.13], [-7.65, 5.93, 22.43], [-5.56, 2.0, 22.37], [-9.92, 4.37, 23.31], [-9.85, 7.39, 23.28], [-7.18, 3.7, 23.97], [-7.16, 0.42, 23.9], [-8.35, 5.89, 24.79], [-10.76, 1.95, 24.79], [-10.99, 7.82, 24.83], [-0.17, 4.01, 24.91], [-6.34, 6.31, 25.91], [-8.46, 2.07, 24.9], [-9.54, 4.14, 26.1], [-9.47, 7.85, 26.16], [-1.85, 4.23, 48.29], [-2.97, 6.55, 49.04], [-2.12, 7.77, 46.81], [-10.41, 7.72, 46.73], [-2.1, 3.86, 44.61], [-3.03, 6.46, 44.62], [-2.1, 7.8, 42.48], [-10.39, 7.76, 42.48], [-2.1, 3.85, 40.35], [-3.04, 6.44, 40.35], [-2.1, 7.8, 38.22], [-10.39, 7.76, 38.22], [-2.1, 3.85, 36.08], [-3.04, 6.44, 36.09], [-2.1, 7.8, 33.95], [-10.39, 7.76, 33.95], [-2.12, 3.88, 31.84], [-3.04, 6.47, 31.79], [-2.13, 0.1, 29.74], [-10.46, 7.61, 29.8], [-1.8, 4.2, 27.8], [-3.34, 6.6, 27.83], [-5.52, 6.86, 48.29], [-6.64, 1.3, 49.04], [-5.8, 2.52, 46.81], [-3.07, 2.47, 46.73], [-5.77, 6.49, 44.61], [-6.71, 1.2, 44.62], [-5.78, 2.54, 42.48], [-3.04, 2.5, 42.48], [-5.78, 6.48, 40.35], [-6.72, 1.19, 40.35], [-5.78, 2.54, 38.22], [-3.04, 2.5, 38.22], [-5.78, 6.48, 36.08], [-6.72, 1.19, 36.09], [-5.78, 2.54, 33.95], [-3.04, 2.5, 33.95], [-5.76, 6.52, 31.85], [-6.71, 1.2, 31.81], [-5.75, 2.58, 29.73], [-3.03, 2.65, 29.64], [-6.04, 6.54, 27.68], [-6.64, 1.27, 27.6], [-9.2, 1.6, 48.29], [-10.31, 3.92, 49.04], [-9.47, 5.15, 46.81], [-6.74, 5.09, 46.73], [-9.45, 1.24, 44.61], [-10.38, 3.83, 44.62], [-9.45, 5.17, 42.48], [-6.72, 5.13, 42.48], [-9.45, 1.23, 40.35], [-10.39, 3.81, 40.35], [-9.45, 5.17, 38.22], [-6.72, 5.13, 38.22], [-9.45, 1.23, 36.08], [-10.39, 3.81, 36.09], [-9.45, 5.17, 33.95], [-6.72, 5.13, 33.95], [-9.44, 1.18, 31.83], [-10.43, 3.72, 31.88], [-9.36, 5.13, 29.9], [-6.72, 5.11, 29.78], [-9.27, 0.77, 27.73], [-10.16, 3.51, 28.0]], "relaxed_positions_A": [[-1.69, 3.8, 6.96], [-1.69, 0.14, 6.96], [-2.52, 5.92, 7.6], [-4.84, 1.97, 7.62], [-5.55, 0.09, 8.01], [-5.55, 3.85, 8.01], [-0.26, 5.91, 8.05], [-2.64, 1.97, 7.98], [-3.78, 4.33, 8.95], [-3.78, 7.5, 8.95], [-0.98, 3.56, 9.76], [-0.98, 0.38, 9.76], [-5.41, 5.91, 10.45], [-3.31, 1.97, 10.47], [-2.75, 0.02, 10.72], [-2.75, 3.92, 10.72], [-2.2, 5.91, 10.89], [-0.04, 1.97, 11.12], [-4.4, 4.37, 11.89], [-4.39, 7.46, 11.89], [-1.67, 3.52, 12.45], [-1.67, 0.43, 12.45], [-2.83, 5.91, 13.28], [-4.94, 1.97, 13.37], [-5.51, 0.0, 13.59], [-5.51, 3.94, 13.59], [-0.57, 5.91, 13.8], [-2.68, 1.97, 13.89], [-3.84, 4.37, 14.73], [-3.84, 7.46, 14.73], [-1.09, 3.52, 15.29], [-1.09, 0.43, 15.29], [-5.43, 5.91, 16.12], [-3.32, 1.97, 16.21], [-2.76, 0.0, 16.43], [-2.76, 3.94, 16.43], [-2.19, 5.91, 16.65], [-0.08, 1.97, 16.73], [-4.42, 4.37, 17.57], [-4.42, 7.46, 17.57], [-1.67, 3.52, 18.13], [-1.67, 0.43, 18.13], [-2.83, 5.91, 18.96], [-4.94, 1.97, 19.05], [-5.51, 0.0, 19.27], [-5.51, 3.94, 19.27], [-0.57, 5.91, 19.49], [-2.68, 1.97, 19.58], [-3.84, 4.37, 20.41], [-3.84, 7.46, 20.41], [-1.11, 3.39, 20.89], [-1.08, 0.38, 20.97], [-5.38, 5.83, 21.79], [-3.38, 1.94, 21.89], [-2.78, 7.87, 22.09], [-2.73, 3.91, 22.02], [-2.2, 5.89, 22.23], [-0.08, 1.81, 22.48], [-4.33, 4.33, 23.31], [-4.42, 7.28, 23.31], [-1.57, 3.49, 23.58], [-1.69, 0.34, 23.75], [-2.7, 5.87, 24.49], [-4.8, 1.9, 24.65], [-5.42, 0.02, 24.95], [-5.47, 3.87, 25.05], [-0.4, 6.01, 24.89], [-2.61, 1.98, 24.98], [-1.9, 3.9, 26.08], [-3.6, 7.46, 25.99], [-7.2, 3.8, 6.96], [-7.2, 0.14, 6.96], [-8.04, 5.92, 7.6], [-10.35, 1.97, 7.62], [-0.04, 0.09, 8.01], [-0.04, 3.85, 8.01], [-5.77, 5.91, 8.05], [-8.15, 1.97, 7.98], [-9.29, 4.33, 8.95], [-9.29, 7.5, 8.95], [-6.49, 3.56, 9.76], [-6.49, 0.38, 9.76], [-10.92, 5.91, 10.45], [-8.82, 1.97, 10.47], [-8.26, 0.02, 10.72], [-8.26, 3.92, 10.72], [-7.71, 5.91, 10.89], [-5.55, 1.97, 11.12], [-9.91, 4.37, 11.89], [-9.9, 7.46, 11.89], [-7.18, 3.52, 12.45], [-7.18, 0.43, 12.45], [-8.34, 5.91, 13.28], [-10.45, 1.97, 13.37], [0.0, 0.0, 13.59], [0.0, 3.94, 13.59], [-6.08, 5.91, 13.8], [-8.19, 1.97, 13.89], [-9.35, 4.37, 14.73], [-9.35, 7.46, 14.73], [-6.6, 3.52, 15.29], [-6.6, 0.43, 15.29], [-10.94, 5.91, 16.12], [-8.83, 1.97, 16.21], [-8.27, 0.0, 16.43], [-8.27, 3.94, 16.43], [-7.7, 5.91, 16.65], [-5.59, 1.97, 16.73], [-9.93, 4.37, 17.57], [-9.93, 7.46, 17.57], [-7.18, 3.52, 18.13], [-7.18, 0.43, 18.13], [-8.34, 5.91, 18.96], [-10.45, 1.97, 19.05], [0.0, 0.0, 19.27], [0.0, 3.94, 19.27], [-6.08, 5.91, 19.49], [-8.19, 1.97, 19.58], [-9.35, 4.37, 20.41], [-9.35, 7.46, 20.41], [-6.57, 3.57, 20.99], [-6.59, 0.47, 20.96], [-10.94, 6.08, 21.96], [-8.76, 2.01, 22.05], [-8.21, 7.86, 22.1], [-8.24, 4.01, 22.12], [-7.6, 5.92, 22.42], [-5.62, 2.02, 22.42], [-9.83, 4.43, 23.33], [-9.77, 7.65, 23.31], [-7.11, 3.5, 23.85], [-7.06, 0.41, 23.83], [-8.65, 6.16, 24.79], [-10.79, 2.05, 24.84], [-11.41, 7.97, 25.62], [-0.11, 4.03, 24.89], [-6.47, 6.46, 25.97], [-8.55, 1.89, 24.71], [-9.54, 4.23, 26.19], [-9.34, 7.98, 26.23], [-1.83, 4.35, 48.36], [-2.95, 6.67, 49.11], [-2.1, 7.89, 46.88], [-10.39, 7.84, 46.8], [-2.08, 3.98, 44.68], [-3.01, 6.58, 44.69], [-2.08, 7.91, 42.55], [-10.37, 7.88, 42.55], [-2.08, 3.97, 40.42], [-3.02, 6.56, 40.42], [-2.08, 7.91, 38.29], [-10.37, 7.88, 38.29], [-2.08, 3.97, 36.15], [-3.02, 6.56, 36.15], [-2.08, 7.91, 34.02], [-10.37, 7.88, 34.02], [-2.11, 4.0, 31.89], [-3.01, 6.61, 31.84], [-2.1, 0.19, 29.72], [-10.41, 7.75, 29.85], [-1.85, 4.26, 27.76], [-3.39, 6.63, 27.86], [-5.5, 6.98, 48.36], [-6.62, 1.41, 49.11], [-5.78, 2.64, 46.88], [-3.05, 2.58, 46.8], [-5.75, 6.61, 44.68], [-6.69, 1.32, 44.69], [-5.76, 2.66, 42.55], [-3.02, 2.62, 42.55], [-5.76, 6.6, 40.42], [-6.7, 1.3, 40.42], [-5.76, 2.66, 38.29], [-3.02, 2.62, 38.29], [-5.76, 6.6, 36.15], [-6.7, 1.3, 36.15], [-5.76, 2.66, 34.02], [-3.02, 2.62, 34.02], [-5.74, 6.63, 31.89], [-6.68, 1.32, 31.88], [-5.74, 2.7, 29.78], [-3.01, 2.75, 29.7], [-6.11, 6.7, 27.68], [-6.6, 1.45, 27.63], [-9.18, 1.72, 48.36], [-10.29, 4.04, 49.11], [-9.45, 5.26, 46.88], [-6.72, 5.21, 46.8], [-9.43, 1.35, 44.68], [-10.36, 3.95, 44.69], [-9.43, 5.29, 42.55], [-6.7, 5.25, 42.55], [-9.43, 1.34, 40.42], [-10.37, 3.93, 40.42], [-9.43, 5.29, 38.29], [-6.7, 5.25, 38.29], [-9.43, 1.34, 36.15], [-10.37, 3.93, 36.15], [-9.43, 5.29, 34.02], [-6.7, 5.25, 34.02], [-9.42, 1.3, 31.89], [-10.41, 3.86, 31.95], [-9.39, 5.24, 29.93], [-6.73, 5.24, 29.82], [-9.16, 0.9, 27.77], [-10.18, 3.6, 28.01]], "largest_force_eV_per_A": 0.066}, "notes_on_the_results": {"warnings": ["The joined cell has rearranged, moving an atom of O in CaSnO₃ by 2.0 Å, and another search could end elsewhere."]}, "run_times": ["structure search with the learned potential PET-MAD and D3 (206 atoms): 591 s on 16 vCPUs (AMD EPYC).", "r²SCAN+rVV10 potentials and edges of a bulk crystal in our DFT code, 2 runs (2 to 20 atoms): 6 to 8 s each on 16 vCPUs (AMD EPYC).", "HSE06 band edges of a bulk crystal in our DFT code (20 atoms): 8 s on 60 vCPUs (AMD EPYC).", "HSE06 band edges of a bulk crystal in our DFT code (2 atoms): 15 s on 16 vCPUs (AMD EPYC).", "r²SCAN+rVV10 relaxation of a slab in our DFT code, 3 runs (66 to 206 atoms): 25 to 1,041 s each on 16 vCPUs (AMD EPYC).", "r²SCAN+rVV10 single point of a slab in our DFT code, 3 runs (66 to 206 atoms): 32 to 398 s each on 16 vCPUs (AMD EPYC)."]}